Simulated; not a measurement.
{"series": "Competing phases: a (111) superlattice of perovskite CaTiO₃ and CaHfO₃, stress-free", "what_changes": "the number of planes of each", "about": "These values are gathered from the members' own records, and the series may have further members that aren't given here. A pair of members is compared in the methods that have both. The methods disagree on it if two put it in opposite orders, each by more than any stated margin, and it's otherwise too close to tell if one is within that margin. Signs are counted likewise. A percentage is null where the mean size is within the margin. Agreement between methods doesn't show that they're right.", "quantities": [{"quantity": "its energy over the compounds into which it could split, in meV per formula unit", "methods_and_checks": ["DFT in VASP at 0 K, in small ordered cells, from structures that the learned potential PET-MAD proposed. Each functional has its own relaxations, but for HSE06, which is on the r²SCAN+rVV10 structures. For such cells it has no check against measurements."], "members": [{"member": "3 and 1", "r²SCAN+rVV10": 48.3, "PBEsol": 47.2, "LDA": 49.2, "HSE06": 50.2}, {"member": "1 and 1", "r²SCAN+rVV10": 59.9, "PBEsol": 60.5, "LDA": 62.8, "HSE06": 58.4}, {"member": "2 and 2", "r²SCAN+rVV10": 67.4, "PBEsol": 65.6, "LDA": 68.4, "HSE06": 70.7}], "agreement": {"margin": 1.5, "all methods": {"on_each_member's_sign": {"agree": 3, "disagree": 0}, "on_each_pair's_order": {"agree": 3, "disagree": 0}}, "PBEsol against r²SCAN+rVV10": {"on_each_member's_sign": {"agree": 3, "disagree": 0}, "on_each_pair's_order": {"agree": 3, "disagree": 0}, "mean_difference": -0.767, "mean_absolute_difference_as_percent_of_the_mean_size": 2.0, "mean_absolute_difference_in_changes_between_members_as_percent_of_their_mean_size": 12.6}, "LDA against r²SCAN+rVV10": {"on_each_member's_sign": {"agree": 3, "disagree": 0}, "on_each_pair's_order": {"agree": 3, "disagree": 0}, "mean_difference": 1.6, "mean_absolute_difference_as_percent_of_the_mean_size": 2.7, "mean_absolute_difference_in_changes_between_members_as_percent_of_their_mean_size": 10.5}, "HSE06 against r²SCAN+rVV10": {"on_each_member's_sign": {"agree": 3, "disagree": 0}, "on_each_pair's_order": {"agree": 3, "disagree": 0}, "mean_difference": 1.23, "mean_absolute_difference_as_percent_of_the_mean_size": 3.8, "mean_absolute_difference_in_changes_between_members_as_percent_of_their_mean_size": 25.1}}}]}